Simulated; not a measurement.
{"formula": "Cs5CuPoO2", "space_group": "P4/mmm", "property": "orbital make-up of the electronic states", "method": {"name": "r²SCAN+rVV10, with Löwdin's projections of the states", "program": "our DFT code", "known_error": "In our tests on 61 crystals, our DFT code and VASP agreed within 0.05 eV on a centre and 1 point on a share nine times in ten, but another choice of orbitals often changes a share by 10 to 60% of itself, and typically moves a centre by 0.1 eV, or by 0.3 for an early metal's d and 0.7 for a metal's p."}, "notes": ["Our DFT code projects the states on free atoms' orbitals, made orthogonal by Löwdin's method, and our own script averages over energy, so counts and shares are approximate.", "A shell's centre is the mean energy of the middle 80% of its filled states, over all its element's atoms, and its marks are the means around their 10% and 90% points. Its count includes its share of the bonds, so a formally empty shell has one too.", "What a shell has below the lowest energy that is counted, as in the 2s bands of N, O and F, is left out, so its count can be short.", "Energies are from the valence-band top, and states are counted down to −12 eV, or −17 for Cs 5p. A shell may have gaps between its marks, so its centre is a mean and needn't be a level. Weight in a distant band can pull a mark far out, and the centre too.", "The shares of the highest filled and the lowest empty state are means over any states that are degenerate with them. Those within 0.3 eV can differ, since a flatter band nearby can outweigh that state.", "The empty d shell of Cs isn't projected on, so the other atoms' shares take in part of that weight.", "These states are calculated without spin–orbit coupling, which would split Cs 5p and Po 6p.", "The remaining notes are on the crystal's structure and ground state.", "Nearly all the compounds of Po from which the hull is built are copies of like elements' compounds, so a missing competing phase is likelier than usual.", "r²SCAN+rVV10 puts Cu's and Ag's filled d levels too high, so such a compound's gap is typically 0.6 to 1.1 eV too narrow, and can close."], "caution": "Some of these results are doubtful; see the notes after them.", "structure": {"cell": {"a": 5.944, "c": 9.496}, "sites": [["Cs", "1a", 0, 0, 0], ["Cs", "4i", 0, 0.5, 0.278], ["Cu", "1b", 0, 0, 0.5], ["Po", "1c", 0.5, 0.5, 0], ["O", "2g", 0, 0, 0.3122]], "relaxed_in": "r²SCAN+rVV10", "starting_structure": "a guess, made by putting other elements into another crystal's structure, with its cell estimated from like compounds, by learned potentials and a fit to DFT's volumes"}, "values": {"filled_shells": {"Cs 5p": {"electrons_per_atom": 5.9, "centre_eV": -9.57, "lower_mark_eV": -10.1, "upper_mark_eV": -9.1}, "Cu 3d": {"electrons_per_atom": 9.5, "centre_eV": -2.0, "lower_mark_eV": -3.5, "upper_mark_eV": -0.3}, "Po 6p": {"electrons_per_atom": 5.3, "centre_eV": -1.56, "lower_mark_eV": -1.8, "upper_mark_eV": -1.4}, "O 2p": {"electrons_per_atom": 5.3, "centre_eV": -2.19, "lower_mark_eV": -4.1, "upper_mark_eV": -0.2}}, "shares_within_0.3_eV_of_the_valence_band_top_percent": {"O 2p": 56, "Cu 3d": 39, "the rest": 5}, "shares_within_0.3_eV_of_the_conduction_band_bottom_percent": {"Cu 3d": 3, "O 2p": 3, "Po 6p": 2, "the rest": 92}, "shares_of_the_highest_filled_state_percent": {"O 2p": 60, "Cu 3d": 36, "the rest": 4}, "shares_of_the_lowest_empty_state_percent": {"Cu 3d": 7, "O 2p": 3, "the rest": 90}}, "ground_state": {"method": "r²SCAN+rVV10", "program": "our DFT code", "energy_above_hull_meV_per_atom": 0, "magnetic_order": "none"}, "notes_on_the_results": {"notes": ["The highest energy at which Cs 5p holds most of the states is −8.89 eV, and the next band begins 4.45 eV above that.", "The rest of the states lies in shells that aren't named, such as most elements' outer s, or in no orbital, as between the atoms. At the conduction-band bottom it is so large that the named shells are a poor description. Most metals' empty p shells aren't projected on, so their neighbours' counts and shares take in part of that weight."]}, "run_times": {"this_property": ["Our DFT code, r²SCAN+rVV10 single point with density of states (9 atoms, 75 k-points, 600-point k-mesh for the density of states): 34 s on 16 vCPUs (Intel Xeon)."]}}